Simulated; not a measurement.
{"material": "F-43m GaAs(110) on F-43m CdTe(110)", "family": "junctions of semiconductors and insulators", "design": {"substrate": "CdTe", "film": "GaAs", "fit": 1}, "method": "One abrupt interface between two stoichiometric slabs in vacuum, at 0 K, with the film strained to the substrate. Indices are on the axes of each space group's standard setting. Each crystal was relaxed beforehand in r²SCAN+rVV10 in VASP. The learned potential PET-MAD ranked its faces and endings, and with D3 chose the arrangement, and but for magnetic metals and some other magnets set the film's thinning and inner displacements and each slab's far face, which DFT holds as they are. r²SCAN+rVV10 in our DFT code (PAW, 480 eV, dipole correction) relaxed up to 6 Å on each side of the interface, and the same atoms of each slab alone, for up to three pairs of endings. The values are those of the pair with the highest work of separation less the cost of its two cuts, which is the potential's less what the bare slabs gain in DFT. Band edges are those of the unstrained bulk crystals in HSE06, plus any spin–orbit shift from r²SCAN in VASP, lined up by the atoms' potentials in each slab's middle, and followed to the interface along any field there.", "check_against_measurements": {"summary": "The valence offsets were compared with published measurements on 103 pairs, whatever face was measured, and the conduction offsets on 40, many of them derived from measured gaps. They were 0.91 and 0.93 eV off (root mean square). Half of the valence offsets were within 0.38 eV, but 19 missed by over 1 eV, and the worst by 3.9 eV. Sorted afterwards, those with a face that is said to be made neutral by a partly filled plane, or with a warning of a field, did no better than predicting no change, and those with a gap of over 6 eV were about 1.2 eV off. The work and the dipole are unchecked. About a fifth of the library was added after this comparison: most of its magnets, ordered alloys and semimetals, every crystal of over 24 atoms, and those with Pr, Nd or a noble gas.", "properties": {"valence offset": {"bar": "missed, with a mean error in a change of 0.92 eV, against a bar of 0.35 and 1.76 for predicting no change", "least_change_taken_as_resolved": "0.95 eV"}, "conduction offset": {"bar": "missed, with a mean error in a change of 0.70 eV, against a bar of 0.35 and 1.42 for predicting no change", "least_change_taken_as_resolved": "0.95 eV"}}}, "known_limit": "Our DFT code often warns that a k-mesh, which is shifted off Γ, lacks the crystal's symmetry. For 107 bulk crystals with that warning, the HSE06 gaps were within 0.1 eV of VASP's. Its effect on the slabs is untested.", "warnings": ["Nothing tests how far the two crystals would react in time, or whether this interface could be grown. Other faces, endings or oxygen contents can give very different values."], "substrate": {"formula": "CdTe", "space_group": "F-43m", "lattice_lengths_A": [6.527, 6.527, 6.527], "face": "(110)", "cells_in_the_ending": 1, "outer_planes_before_relaxing": "CdTe, CdTe at 2.3 Å", "on_the_relaxed_bare_face": "each element's outermost atom lies at a depth of 0.0 Å for Te and 0.8 Å for Cd", "hse06_gap_eV": 1.29, "r2scan_rvv10_gap_without_spin_orbit_coupling_eV": 1.17, "spin_orbit_coupling_included": true, "bare_ionisation_energy_eV": 5.45, "bare_electron_affinity_eV": 4.16}, "film": {"formula": "GaAs", "space_group": "F-43m", "lattice_lengths_A": [5.65, 5.65, 5.65], "face": "(110)", "cells_in_the_ending": 1, "outer_planes_before_relaxing": "GaAs, GaAs at 2.0 Å", "on_the_relaxed_bare_face": "each element's outermost atom lies at a depth of 0.0 Å for As and 0.7 Å for Ga", "note": "The lattice lengths are the unstrained crystal's, and the bare levels the strained film's.", "hse06_gap_eV": 1.31, "r2scan_rvv10_gap_without_spin_orbit_coupling_eV": 1.02, "spin_orbit_coupling_included": true, "bare_ionisation_energy_eV": 5.18, "bare_electron_affinity_eV": 3.87}, "fit": "4 cells of GaAs(110) on 3 of CdTe(110), with [1-10] along [1-1-2], in 90.4 Å² and 156 atoms; the film is strained by +0.1% and +0.1% in the plane and +0.1% along its normal", "values": {"valence_offset_eV": 0.45, "conduction_offset_eV": 0.46, "work_of_separation_J_per_m2": 0.4, "shortest_distance_across_A": 2.54, "interface_dipole_eV": 0.18, "alignment": "staggered (type II), with the lower conduction edge in CdTe and the higher valence edge in GaAs"}, "standard_errors": {}, "definitions": {"valence_offset_eV": "The film's valence edge less the substrate's.", "conduction_offset_eV": "The film's conduction edge less the substrate's.", "work_of_separation_J_per_m2": "The energy to part the interface into two relaxed slabs, with the film still strained.", "shortest_distance_across_A": "The shortest distance between an atom of the substrate and one of the film.", "interface_dipole_eV": "How far joining raises the film's levels against the substrate's, from where a common vacuum level puts them."}, "search": ["the learned potential PET-MAD, with D3's dispersion, relaxed 32 placings, and has a work of separation of 0.39 J/m² for this one", "CdTe ends, before relaxing and in one cell of its face, in CdTe, CdTe at 2.3 Å", "GaAs ends, before relaxing and in one cell of its face, in GaAs, GaAs at 2.0 Å"], "other_endings": [], "bonding": "shortest distance across 2.54 Å (Ga–Cd, the film's atom first); contacts within 1.17 times their covalent radii and 0.7 Å of both atoms' shortest: Ga–Cd 1.1 per nm² at 2.54 Å, As–Cd 2.2 per nm² at 2.59–2.69 Å, As–Te 1.1 per nm² at 2.62 Å, Ga–Te 2.2 per nm² at 2.70–2.72 Å", "structure": {"cell_A": [[4.615, 6.527, 0.0], [-9.23, 6.527, 0.0], [0.0, 0.0, 60.48]], "symbols": "Cd Te Cd Te Cd Te Cd Te Cd Te Cd Te Cd Te Cd Te Cd Te Cd Te Cd Te Cd Te Cd Te Cd Te Cd Te Cd Te Cd Te Cd Te Cd Te Cd Te Cd Te Cd Te Cd Te Cd Te Cd Te Cd Te Cd Te Cd Te Cd Te Cd Te Ga As Ga As Ga As Ga As Ga As Ga As Ga As Ga As Ga As Ga As Ga As Ga As Ga As Ga As Ga As Ga As Ga As Ga As Ga As Ga As Ga As Ga As Ga As Ga As Ga As Ga As Ga As Ga As Ga As Ga As Ga As Ga As Ga As Ga As Ga As Ga As Ga As Ga As Ga As Ga As Ga As Ga As Ga As Ga As Ga As Ga As Ga As Ga As", "substrate_atoms": 60, "positions_from_the_learned_potential_A": [[-2.31, 10.26, 8.33], [-4.62, 11.57, 7.53], [-4.62, 6.46, 9.95], [-2.31, 8.11, 10.07], [-2.31, 9.79, 12.34], [-4.62, 11.42, 12.34], [-4.62, 13.05, 14.64], [-2.31, 8.16, 14.64], [-2.31, 9.79, 16.95], [-4.62, 11.42, 16.95], [-4.62, 6.53, 19.26], [-2.31, 8.16, 19.26], [-2.31, 9.79, 21.57], [-4.62, 11.42, 21.57], [-4.62, 6.53, 23.87], [-2.31, 8.16, 23.87], [-2.42, 9.93, 26.14], [-4.62, 11.68, 26.36], [-4.45, 6.16, 28.49], [-2.3, 8.03, 28.28], [2.3, 3.73, 8.33], [-0.0, 5.04, 7.53], [-4.62, 12.99, 9.95], [-6.93, 8.11, 10.07], [2.31, 3.26, 12.34], [0.0, 4.9, 12.34], [0.0, 6.53, 14.64], [-6.92, 8.16, 14.64], [2.31, 3.26, 16.95], [0.0, 4.9, 16.95], [0.0, 0.0, 19.26], [-6.92, 8.16, 19.26], [-6.92, 9.79, 21.57], [0.0, 4.9, 21.57], [0.0, 0.0, 23.87], [-6.92, 8.16, 23.87], [-6.73, 9.86, 26.11], [0.02, 4.68, 26.05], [-0.16, 0.71, 28.42], [-6.55, 8.01, 28.25], [-2.31, 3.73, 8.33], [-4.62, 5.04, 7.53], [-0.0, 6.46, 9.95], [2.3, 8.11, 10.07], [-2.31, 3.26, 12.34], [-4.62, 4.9, 12.34], [-4.62, 6.53, 14.64], [2.31, 8.16, 14.64], [-2.31, 3.26, 16.95], [-4.62, 4.9, 16.95], [0.0, 6.53, 19.26], [2.31, 8.16, 19.26], [-2.31, 3.26, 21.57], [-4.62, 4.9, 21.57], [0.0, 6.53, 23.87], [2.31, 8.16, 23.87], [-2.38, 3.21, 26.18], [-4.63, 4.83, 26.07], [-0.02, 5.67, 28.64], [1.73, 8.03, 28.39], [-0.87, 2.6, 52.28], [1.62, 8.18, 52.95], [0.63, 8.89, 50.8], [0.63, 1.55, 50.7], [-0.54, 2.38, 48.7], [1.76, 8.1, 48.74], [0.62, 8.9, 46.72], [0.62, 1.55, 46.72], [-0.53, 2.37, 44.73], [1.78, 8.08, 44.73], [0.62, 8.9, 42.73], [0.62, 1.55, 42.73], [-0.53, 2.37, 40.73], [1.78, 8.08, 40.73], [0.62, 8.9, 38.73], [0.62, 1.55, 38.73], [-0.53, 2.37, 36.73], [1.78, 8.08, 36.73], [0.58, 8.89, 34.74], [0.65, 1.54, 34.78], [-0.65, 2.38, 32.92], [1.71, 8.06, 32.75], [0.74, 9.01, 30.69], [0.41, 1.63, 30.9], [-5.48, 5.86, 52.28], [-2.99, 11.45, 52.95], [-3.98, 12.15, 50.8], [-3.98, 4.81, 50.7], [-5.16, 5.64, 48.7], [-2.86, 11.36, 48.74], [-3.99, 12.16, 46.72], [-3.99, 4.82, 46.72], [-5.15, 5.63, 44.73], [-2.84, 11.34, 44.73], [-3.99, 12.16, 42.73], [-3.99, 4.82, 42.73], [-5.15, 5.63, 40.73], [-2.84, 11.34, 40.73], [-3.99, 12.16, 38.73], [-3.99, 4.82, 38.73], [-5.15, 5.63, 36.73], [-2.84, 11.34, 36.73], [-3.98, 12.15, 34.76], [-4.0, 4.82, 34.73], [-5.04, 5.65, 32.67], [-2.75, 11.33, 32.76], [-4.35, 12.32, 31.3], [-3.84, 4.9, 30.68], [1.44, 5.86, 52.28], [-0.68, 4.92, 52.95], [-1.67, 5.63, 50.8], [2.94, 4.81, 50.7], [1.76, 5.64, 48.7], [-0.55, 4.83, 48.74], [-1.68, 5.63, 46.72], [2.93, 4.82, 46.72], [1.78, 5.63, 44.73], [-0.53, 4.82, 44.73], [-1.68, 5.63, 42.73], [2.93, 4.82, 42.73], [1.78, 5.63, 40.73], [-0.53, 4.82, 40.73], [-1.68, 5.63, 38.73], [2.93, 4.82, 38.73], [1.78, 5.63, 36.73], [-0.53, 4.82, 36.73], [-1.7, 5.65, 34.76], [2.95, 4.82, 34.72], [1.81, 5.59, 32.69], [-0.49, 4.8, 32.85], [-1.45, 5.5, 30.75], [2.79, 4.9, 30.52], [-3.18, 9.13, 52.28], [-5.3, 8.18, 52.95], [-6.29, 8.89, 50.8], [-1.68, 8.08, 50.7], [-2.85, 8.91, 48.7], [-5.17, 8.1, 48.74], [-6.3, 8.9, 46.72], [-1.68, 8.08, 46.72], [-2.84, 8.9, 44.73], [-5.15, 8.08, 44.73], [-6.3, 8.9, 42.73], [-1.68, 8.08, 42.73], [-2.84, 8.9, 40.73], [-5.15, 8.08, 40.73], [-6.3, 8.9, 38.73], [-1.68, 8.08, 38.73], [-2.84, 8.9, 36.73], [-5.15, 8.08, 36.73], [-6.27, 8.9, 34.7], [-1.73, 8.09, 34.7], [-2.88, 8.91, 32.67], [-5.16, 8.09, 32.62], [-6.54, 9.0, 30.77], [-1.53, 8.02, 30.8]], "relaxed_positions_A": [[-2.31, 10.26, 8.33], [-4.62, 11.57, 7.53], [-4.62, 6.46, 9.95], [-2.31, 8.11, 10.07], [-2.31, 9.79, 12.34], [-4.62, 11.42, 12.34], [-4.62, 13.05, 14.64], [-2.31, 8.16, 14.64], [-2.31, 9.79, 16.95], [-4.62, 11.42, 16.95], [-4.62, 6.53, 19.26], [-2.31, 8.16, 19.26], [-2.31, 9.79, 21.57], [-4.62, 11.42, 21.57], [-4.62, 6.53, 23.87], [-2.31, 8.16, 23.87], [-2.42, 9.93, 26.15], [-4.61, 11.69, 26.35], [-4.45, 6.17, 28.51], [-2.3, 8.03, 28.3], [2.3, 3.73, 8.33], [-0.0, 5.04, 7.53], [-4.62, 12.99, 9.95], [-6.93, 8.11, 10.07], [2.31, 3.26, 12.34], [0.0, 4.9, 12.34], [0.0, 6.53, 14.64], [-6.92, 8.16, 14.64], [2.31, 3.26, 16.95], [0.0, 4.9, 16.95], [0.0, 0.0, 19.26], [-6.92, 8.16, 19.26], [-6.92, 9.79, 21.57], [0.0, 4.9, 21.57], [0.0, 0.0, 23.87], [-6.92, 8.16, 23.87], [-6.71, 9.86, 26.11], [0.03, 4.66, 26.02], [-0.14, 0.74, 28.4], [-6.55, 8.02, 28.25], [-2.31, 3.73, 8.33], [-4.62, 5.04, 7.53], [-0.0, 6.46, 9.95], [2.3, 8.11, 10.07], [-2.31, 3.26, 12.34], [-4.62, 4.9, 12.34], [-4.62, 6.53, 14.64], [2.31, 8.16, 14.64], [-2.31, 3.26, 16.95], [-4.62, 4.9, 16.95], [0.0, 6.53, 19.26], [2.31, 8.16, 19.26], [-2.31, 3.26, 21.57], [-4.62, 4.9, 21.57], [0.0, 6.53, 23.87], [2.31, 8.16, 23.87], [-2.38, 3.2, 26.19], [-4.62, 4.83, 26.07], [-0.0, 5.61, 28.63], [1.74, 8.01, 28.38], [-0.87, 2.6, 52.29], [1.63, 8.18, 52.96], [0.64, 8.89, 50.81], [0.63, 1.55, 50.71], [-0.54, 2.38, 48.71], [1.76, 8.09, 48.75], [0.63, 8.89, 46.73], [0.63, 1.55, 46.73], [-0.53, 2.37, 44.73], [1.78, 8.08, 44.73], [0.63, 8.89, 42.74], [0.63, 1.55, 42.74], [-0.53, 2.37, 40.74], [1.78, 8.08, 40.74], [0.63, 8.89, 38.74], [0.63, 1.55, 38.74], [-0.53, 2.37, 36.74], [1.78, 8.08, 36.74], [0.58, 8.9, 34.75], [0.65, 1.54, 34.78], [-0.65, 2.37, 32.91], [1.71, 8.06, 32.76], [0.75, 9.0, 30.69], [0.41, 1.62, 30.89], [-5.48, 5.86, 52.29], [-2.99, 11.44, 52.96], [-3.98, 12.15, 50.81], [-3.98, 4.81, 50.71], [-5.16, 5.64, 48.71], [-2.86, 11.36, 48.75], [-3.99, 12.16, 46.73], [-3.99, 4.82, 46.73], [-5.14, 5.63, 44.73], [-2.84, 11.34, 44.73], [-3.99, 12.16, 42.74], [-3.99, 4.82, 42.74], [-5.14, 5.63, 40.74], [-2.84, 11.34, 40.74], [-3.99, 12.16, 38.74], [-3.99, 4.82, 38.74], [-5.14, 5.63, 36.74], [-2.84, 11.34, 36.74], [-3.97, 12.15, 34.76], [-4.0, 4.82, 34.73], [-5.04, 5.65, 32.67], [-2.75, 11.33, 32.76], [-4.37, 12.31, 31.3], [-3.84, 4.89, 30.68], [1.44, 5.86, 52.29], [-0.68, 4.92, 52.96], [-1.67, 5.62, 50.81], [2.94, 4.81, 50.71], [1.77, 5.64, 48.71], [-0.55, 4.83, 48.75], [-1.68, 5.63, 46.73], [2.93, 4.82, 46.73], [1.78, 5.63, 44.73], [-0.53, 4.82, 44.73], [-1.68, 5.63, 42.74], [2.93, 4.82, 42.74], [1.78, 5.63, 40.74], [-0.53, 4.82, 40.74], [-1.68, 5.63, 38.74], [2.93, 4.82, 38.74], [1.78, 5.63, 36.74], [-0.53, 4.82, 36.74], [-1.69, 5.65, 34.77], [2.95, 4.82, 34.73], [1.81, 5.59, 32.7], [-0.5, 4.8, 32.85], [-1.44, 5.48, 30.72], [2.77, 4.89, 30.53], [-3.17, 9.13, 52.29], [-5.3, 8.18, 52.96], [-6.29, 8.89, 50.81], [-1.67, 8.07, 50.71], [-2.85, 8.9, 48.71], [-5.16, 8.09, 48.75], [-6.3, 8.89, 46.73], [-1.68, 8.08, 46.73], [-2.84, 8.89, 44.73], [-5.14, 8.08, 44.73], [-6.3, 8.89, 42.74], [-1.68, 8.08, 42.74], [-2.84, 8.89, 40.74], [-5.14, 8.08, 40.74], [-6.3, 8.89, 38.74], [-1.68, 8.08, 38.74], [-2.84, 8.89, 36.74], [-5.14, 8.08, 36.74], [-6.27, 8.9, 34.71], [-1.73, 8.09, 34.71], [-2.87, 8.91, 32.67], [-5.16, 8.09, 32.63], [-6.54, 9.0, 30.79], [-1.52, 8.01, 30.8]], "largest_force_eV_per_A": 0.028}, "run_times": ["structure search with the learned potential PET-MAD and D3 (156 atoms): 187 s on 16 vCPUs (AMD EPYC).", "r²SCAN+rVV10 potentials and edges of a bulk crystal in our DFT code, 2 runs (2 atoms): 4 to 9 s each on 16 vCPUs (AMD EPYC, Intel Xeon).", "HSE06 band edges of a bulk crystal in our DFT code, 2 runs (2 atoms): 9 to 11 s each on 16 vCPUs (AMD EPYC, Intel Xeon).", "r²SCAN+rVV10 relaxation of a slab in our DFT code, 3 runs (60 to 156 atoms): 24 to 380 s each on 16 vCPUs (AMD EPYC).", "r²SCAN+rVV10 single point of a slab in our DFT code, 3 runs (60 to 156 atoms): 40 to 358 s each on 16 vCPUs (AMD EPYC, Intel Xeon)."]}